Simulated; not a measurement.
{"series": "Local modes of N_O–Sn_In in bixbyite In₂O₃, by charge", "what_changes": "the charge", "about": "These values are gathered from the members' own records, and the series may have further members that aren't given here. A pair of members is compared in the methods that have both. The methods disagree on it if two put it in opposite orders, each by more than any stated margin, and it's otherwise too close to tell if one is within that margin. Signs are counted likewise. A percentage is null where the mean size is within the margin. Agreement between methods doesn't show that they're right.", "quantities": [{"quantity": "the harmonic wavenumber of the highest local vibrational mode of the defect's light atoms and their neighbours, in cm⁻¹", "methods_and_checks": ["Plane-wave PAW DFT in VASP, by finite displacements, in cells of 64 to 224 sites. Each method relaxes the defect itself, on one fixed lattice. A mode counts as local only outside the host's phonon bands, so a defect with none may still vibrate faster than one whose mode lies in a gap between them. Another method's value is for the mode that is highest in r²SCAN, though it may not be that method's own highest. It's r²SCAN's value times their ratio, which may be from a smaller cell or fewer k-points. A small v is a vacancy. For modes of heavier atoms, r²SCAN passed a check against 45 measured lines in semiconductors, with none in an oxide. It found no mode for one. Its harmonic values of the rest were 2.0% off on average and 9% at worst, and its changes between defects in one host were 8% off, with the right sign in 269 of the 270 that were over 3%. HSE06 was about 2% off, and PBEsol and RPBE 3 to 4% too low."], "members": [{"member": "0", "note": "In r²SCAN it lies 13% above the host's phonon bands. The light atom with the largest share is N (83%), which is nearest to Sn at 2.07 Å and In at 2.13 Å.", "r²SCAN": 711.0, "HSE06": 712.0, "PBEsol": 686.0, "RPBE": 704.0}, {"member": "+1", "note": "In r²SCAN it lies 4% above the host's phonon bands, but so near them that the longest longitudinal optical waves, which the cell lacks, may reach it. The light atom with the largest share is N (59%), which is nearest to Sn at 2.12 Å and In at 2.17 Å.", "r²SCAN": 654.0, "HSE06": 658.0, "PBEsol": 627.0, "RPBE": 645.0}], "agreement": {"margin": 10.0, "all methods": {"on_each_member's_sign": {"agree": 2, "disagree": 0}, "on_each_pair's_order": {"agree": 1, "disagree": 0}}, "HSE06 against r²SCAN": {"on_each_member's_sign": {"agree": 2, "disagree": 0}, "on_each_pair's_order": {"agree": 1, "disagree": 0}, "mean_difference": 2.5, "mean_absolute_difference_as_percent_of_the_mean_size": 0.4, "mean_absolute_difference_in_changes_between_members_as_percent_of_their_mean_size": 5.3}, "PBEsol against r²SCAN": {"on_each_member's_sign": {"agree": 2, "disagree": 0}, "on_each_pair's_order": {"agree": 1, "disagree": 0}, "mean_difference": -26.0, "mean_absolute_difference_as_percent_of_the_mean_size": 3.8, "mean_absolute_difference_in_changes_between_members_as_percent_of_their_mean_size": 3.5}, "RPBE against r²SCAN": {"on_each_member's_sign": {"agree": 2, "disagree": 0}, "on_each_pair's_order": {"agree": 1, "disagree": 0}, "mean_difference": -8.0, "mean_absolute_difference_as_percent_of_the_mean_size": 1.2, "mean_absolute_difference_in_changes_between_members_as_percent_of_their_mean_size": 3.5}}}]}